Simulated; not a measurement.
{"material": "P-4m2 InGaAs₂(001) [zincblende (100)] on R-3m LaCuO₂(01-12)", "family": "junctions of semiconductors and insulators", "design": {"substrate": "LaCuO2", "film": "InGaAs2", "fit": 1}, "method": "One abrupt interface between two stoichiometric slabs in vacuum, at 0 K, with the film strained to the substrate. Indices are on the axes of each space group's standard setting. Each crystal was relaxed beforehand in r²SCAN+rVV10 in VASP. The learned potential PET-MAD ranked its faces and endings, and with D3 chose the arrangement, and but for magnetic metals and some other magnets set the film's thinning and inner displacements and each slab's far face, which DFT holds as they are. r²SCAN+rVV10 in our DFT code (PAW, 480 eV, dipole correction) relaxed up to 6 Å on each side of the interface, and the same atoms of each slab alone, for up to three pairs of endings. The values are those of the pair with the highest work of separation less the cost of its two cuts, which is the potential's less what the bare slabs gain in DFT. Band edges are those of the unstrained bulk crystals in HSE06, plus any spin–orbit shift from r²SCAN in VASP, lined up by the atoms' potentials in each slab's middle, and followed to the interface along any field there.", "check_against_measurements": {"summary": "The valence offsets were compared with published measurements on 103 pairs, whatever face was measured, and the conduction offsets on 40, many of them derived from measured gaps. They were 0.91 and 0.93 eV off (root mean square). Half of the valence offsets were within 0.38 eV, but 19 missed by over 1 eV, and the worst by 3.9 eV. Sorted afterwards, those with a face that is said to be made neutral by a partly filled plane, or with a warning of a field, did no better than predicting no change, and those with a gap of over 6 eV were about 1.2 eV off. The work and the dipole are unchecked. About a fifth of the library was added after this comparison: most of its magnets, ordered alloys and semimetals, every crystal of over 24 atoms, and those with Pr, Nd or a noble gas.", "properties": {"valence offset": {"bar": "missed, with a mean error in a change of 0.92 eV, against a bar of 0.35 and 1.76 for predicting no change", "least_change_taken_as_resolved": "0.95 eV"}, "conduction offset": {"bar": "missed, with a mean error in a change of 0.70 eV, against a bar of 0.35 and 1.42 for predicting no change", "least_change_taken_as_resolved": "0.95 eV"}}}, "warnings": ["Under this face, InGaAs₂'s ordered cell has planes with unlike shares of In and Ga, where a random alloy's are alike. So its bare levels and the values belong to this ordering and ending, and needn't be the alloy's.", "InGaAs₂ is a small ordered cell, which stands for a crystal whose mixed atoms are usually disordered. Its gap and band edges may differ from a random one's by a few tenths of an eV.", "Nothing tests how far the two crystals would react in time, or whether this interface could be grown. Other faces, endings or oxygen contents can give very different values."], "caution": "Some of these results are doubtful; see the notes after them.", "substrate": {"formula": "LaCuO2", "space_group": "R-3m", "lattice_lengths_A": [3.832, 3.832, 16.906], "face": "(01-12)", "cells_in_the_ending": 1, "outer_planes_before_relaxing": "O, LaCu at 0.7 Å, O at 1.3 Å", "on_the_relaxed_bare_face": "each element's outermost atom lies at a depth of 0.0 Å for O, 0.5 Å for La and 0.6 Å for Cu", "hse06_gap_eV": 3.82, "r2scan_rvv10_gap_without_spin_orbit_coupling_eV": 2.72, "spin_orbit_coupling_included": true, "bare_ionisation_energy_eV": 5.32, "bare_electron_affinity_eV": 1.51}, "film": {"formula": "InGaAs2", "space_group": "P-4m2", "lattice_lengths_A": [4.129, 4.129, 5.929], "face": "(001)", "cells_in_the_ending": 2, "outer_planes_before_relaxing": "Ga, As₂ at 1.4 Å, In₂ at 3.0 Å", "on_the_relaxed_bare_face": "each element's outermost atom lies at a depth of 0.0 Å for Ga, 0.0 Å for As and 1.7 Å for In", "note": "The lattice lengths are the unstrained crystal's, and the bare levels the strained film's.", "hse06_gap_eV": 0.56, "r2scan_rvv10_gap_without_spin_orbit_coupling_eV": 0.33, "spin_orbit_coupling_included": true, "bare_ionisation_energy_eV": 4.93, "bare_electron_affinity_eV": 4.37}, "fit": "4 cells of InGaAs₂(001) on 3 of LaCuO₂(01-12), with [1-10] along [01-1-1], in 69.6 Å² and 136 atoms; the film is strained by +3.7% and −1.6% in the plane and −0.9% along its normal", "values": {"valence_offset_eV": 2.04, "conduction_offset_eV": -1.22, "work_of_separation_J_per_m2": 0.89, "shortest_distance_across_A": 1.94, "interface_dipole_eV": 1.64, "alignment": "straddling (type I), with the lower conduction edge in InGaAs₂ and the higher valence edge in InGaAs₂"}, "standard_errors": {}, "definitions": {"valence_offset_eV": "The film's valence edge less the substrate's.", "conduction_offset_eV": "The film's conduction edge less the substrate's.", "work_of_separation_J_per_m2": "The energy to part the interface into two relaxed slabs, with the film still strained.", "shortest_distance_across_A": "The shortest distance between an atom of the substrate and one of the film.", "interface_dipole_eV": "How far joining raises the film's levels against the substrate's, from where a common vacuum level puts them."}, "search": ["the learned potential PET-MAD, with D3's dispersion, relaxed 32 placings of 2 pairs of endings, and has a work of separation of 0.94 J/m² for this one", "LaCuO₂ ends, before relaxing and in one cell of its face, in O, LaCu at 0.7 Å, O at 1.3 Å", "InGaAs₂(001) is made neutral by a partly filled outer plane, and ends, before relaxing and in 2 cells of its face, in Ga, As₂ at 1.4 Å, In₂ at 3.0 Å", "InGaAs₂'s indices are on its ordered cell's axes, and its (001) is the (100) face of its parent zincblende"], "other_endings": ["in the same DFT with InGaAs₂ ending in In, As₂ at 1.6 Å, Ga₂ at 3.0 Å, which ranks 0.08 J/m² behind: valence offset +1.98 eV, conduction offset −1.28 eV, dipole +1.24 eV and work of separation 0.85 J/m², with a bare ionisation energy of 4.58 eV for InGaAs₂ and In–O nearest across (its joined cell's furthest atom, of In, moved 0.89 Å)"], "bonding": "shortest distance across 1.94 Å (Ga–O, the film's atom first); contacts within 1.17 times their covalent radii and 0.7 Å of both atoms' shortest: Ga–O 2.9 per nm² at 1.94 Å, As–La 4.3 per nm² at 3.20–3.43 Å", "structure": {"cell_A": [[0.0, 6.054, 0.0], [-11.496, 0.0, 0.0], [0.0, 0.0, 53.76]], "symbols": "O La Cu O O La Cu O O La Cu O O La Cu O O La Cu O O La Cu O O La Cu O O La Cu O O La Cu O O La Cu O O La Cu O O La Cu O O La Cu O O La Cu O O La Cu O O La Cu O O La Cu O O La Cu O Ga As As In In As As Ga Ga As As In In As As Ga Ga As As In In As As Ga Ga As As In In As As Ga Ga As As In In As As Ga Ga As As In In As As Ga Ga As As In In As As Ga Ga As As In In As As Ga", "substrate_atoms": 72, "positions_from_the_learned_potential_A": [[-7.66, 4.65, 7.04], [-5.74, 5.85, 7.52], [-7.66, 2.96, 7.61], [-3.83, 1.24, 8.12], [-5.74, 5.86, 9.87], [-7.66, 1.18, 10.51], [-5.74, 4.19, 10.54], [-5.75, 2.51, 11.18], [-7.66, 1.06, 12.95], [-5.75, 2.42, 13.61], [-7.66, 5.44, 13.61], [-3.83, 3.77, 14.26], [-5.75, 2.28, 16.04], [-7.66, 3.63, 16.69], [-5.75, 0.6, 16.69], [-5.75, 4.98, 17.35], [-7.64, 3.56, 19.14], [-5.74, 4.99, 19.76], [-7.65, 1.91, 19.88], [-3.81, 0.28, 20.56], [-5.65, 4.81, 22.18], [-7.76, 5.9, 22.9], [-5.76, 3.07, 22.58], [-5.96, 1.44, 23.33], [-3.83, 4.65, 7.04], [-1.91, 5.85, 7.52], [-3.83, 2.96, 7.61], [-11.49, 1.24, 8.12], [-1.91, 5.86, 9.87], [-3.83, 1.18, 10.51], [-1.91, 4.19, 10.54], [-1.92, 2.51, 11.18], [-3.83, 1.06, 12.95], [-1.92, 2.42, 13.61], [-3.83, 5.44, 13.61], [-0.0, 3.77, 14.26], [-1.92, 2.28, 16.04], [-3.83, 3.63, 16.69], [-1.92, 0.6, 16.69], [-1.92, 4.98, 17.35], [-3.84, 3.59, 19.14], [-1.93, 4.94, 19.76], [-3.83, 1.95, 19.89], [-0.03, 0.2, 20.48], [-2.0, 4.73, 22.15], [-3.8, 0.03, 22.93], [-1.91, 3.02, 22.75], [-1.75, 1.37, 23.57], [-11.49, 4.65, 7.04], [-9.58, 5.85, 7.52], [-11.49, 2.96, 7.61], [-7.66, 1.24, 8.12], [-9.57, 5.86, 9.87], [-11.5, 1.18, 10.51], [-9.58, 4.19, 10.54], [-9.58, 2.51, 11.18], [-11.5, 1.06, 12.95], [-9.58, 2.42, 13.61], [0.0, 5.44, 13.61], [-7.66, 3.77, 14.26], [-9.58, 2.28, 16.04], [0.0, 3.63, 16.69], [-9.58, 0.6, 16.69], [-9.58, 4.98, 17.35], [-0.0, 3.56, 19.13], [-9.57, 4.97, 19.73], [-11.5, 1.9, 19.86], [-7.64, 0.19, 20.5], [-9.59, 4.61, 22.1], [-11.44, 5.91, 22.84], [-9.6, 2.86, 22.38], [-9.57, 1.15, 22.81], [-9.15, 5.3, 46.72], [-1.8, 0.9, 46.7], [-10.75, 3.66, 46.7], [-3.41, 2.28, 45.04], [-0.53, 5.3, 45.0], [-10.58, 0.77, 43.42], [-1.97, 3.77, 43.42], [-9.15, 5.3, 42.08], [-0.53, 2.27, 42.08], [-1.96, 0.76, 40.73], [-10.58, 3.79, 40.73], [-3.4, 2.27, 39.14], [-0.53, 5.3, 39.14], [-10.58, 0.76, 37.56], [-1.96, 3.79, 37.56], [-9.15, 5.3, 36.21], [-0.53, 2.27, 36.21], [-1.96, 0.76, 34.86], [-10.58, 3.79, 34.86], [-3.4, 2.27, 33.27], [-0.53, 5.3, 33.27], [-10.58, 0.76, 31.69], [-1.96, 3.79, 31.69], [-9.15, 5.3, 30.34], [-0.53, 2.27, 30.34], [-1.94, 0.76, 29.03], [-10.57, 3.78, 28.96], [-3.37, 2.35, 27.51], [-0.58, 5.26, 27.42], [-10.6, 0.66, 25.8], [-2.2, 4.0, 25.74], [-0.93, 2.08, 25.17], [-3.4, 5.3, 46.72], [-7.55, 0.9, 46.7], [-5.0, 3.66, 46.7], [-9.15, 2.28, 45.04], [-6.28, 5.3, 45.0], [-4.83, 0.77, 43.42], [-7.72, 3.77, 43.42], [-3.4, 5.3, 42.08], [-6.27, 2.27, 42.08], [-7.71, 0.76, 40.73], [-4.84, 3.79, 40.73], [-9.15, 2.27, 39.14], [-6.27, 5.3, 39.14], [-4.84, 0.76, 37.56], [-7.71, 3.79, 37.56], [-3.4, 5.3, 36.21], [-6.27, 2.27, 36.21], [-7.71, 0.76, 34.86], [-4.84, 3.79, 34.86], [-9.15, 2.27, 33.27], [-6.27, 5.3, 33.27], [-4.84, 0.76, 31.69], [-7.71, 3.79, 31.69], [-3.4, 5.3, 30.34], [-6.27, 2.27, 30.34], [-7.73, 0.77, 28.94], [-4.87, 3.81, 29.03], [-9.15, 2.3, 27.3], [-6.32, 5.23, 27.4], [-4.53, 0.54, 26.02], [-7.68, 3.79, 25.6], [-6.04, 2.1, 25.12]], "relaxed_positions_A": [[-7.66, 4.65, 7.04], [-5.74, 5.85, 7.52], [-7.66, 2.96, 7.61], [-3.83, 1.24, 8.12], [-5.74, 5.86, 9.87], [-7.66, 1.18, 10.51], [-5.74, 4.19, 10.54], [-5.75, 2.51, 11.18], [-7.66, 1.06, 12.95], [-5.75, 2.42, 13.61], [-7.66, 5.44, 13.61], [-3.83, 3.77, 14.26], [-5.75, 2.28, 16.04], [-7.66, 3.63, 16.69], [-5.75, 0.6, 16.69], [-5.75, 4.98, 17.35], [-7.64, 3.55, 19.16], [-5.74, 4.98, 19.77], [-7.65, 1.9, 19.89], [-3.81, 0.28, 20.57], [-5.64, 4.78, 22.18], [-7.75, 5.89, 22.91], [-5.76, 3.06, 22.62], [-5.96, 1.43, 23.34], [-3.83, 4.65, 7.04], [-1.91, 5.85, 7.52], [-3.83, 2.96, 7.61], [-11.49, 1.24, 8.12], [-1.91, 5.86, 9.87], [-3.83, 1.18, 10.51], [-1.91, 4.19, 10.54], [-1.92, 2.51, 11.18], [-3.83, 1.06, 12.95], [-1.92, 2.42, 13.61], [-3.83, 5.44, 13.61], [0.0, 3.77, 14.26], [-1.92, 2.28, 16.04], [-3.83, 3.63, 16.69], [-1.92, 0.6, 16.69], [-1.92, 4.98, 17.35], [-3.85, 3.57, 19.14], [-1.92, 4.92, 19.77], [-3.83, 1.94, 19.9], [-0.04, 0.19, 20.49], [-2.0, 4.7, 22.16], [-3.8, 0.02, 22.94], [-1.93, 3.0, 22.77], [-1.76, 1.35, 23.58], [-11.49, 4.65, 7.04], [-9.58, 5.85, 7.52], [-11.49, 2.96, 7.61], [-7.66, 1.24, 8.12], [-9.57, 5.86, 9.87], [-11.5, 1.18, 10.51], [-9.58, 4.19, 10.54], [-9.58, 2.51, 11.18], [-11.5, 1.06, 12.95], [-9.58, 2.42, 13.61], [0.0, 5.44, 13.61], [-7.66, 3.77, 14.26], [-9.58, 2.28, 16.04], [0.0, 3.63, 16.69], [-9.58, 0.6, 16.69], [-9.58, 4.98, 17.35], [-0.0, 3.54, 19.14], [-9.57, 4.96, 19.75], [-11.5, 1.89, 19.86], [-7.64, 0.19, 20.51], [-9.6, 4.59, 22.11], [-11.44, 5.89, 22.85], [-9.6, 2.84, 22.41], [-9.56, 1.14, 22.81], [-9.15, 5.3, 46.75], [-1.81, 0.9, 46.72], [-10.76, 3.65, 46.72], [-3.41, 2.27, 45.07], [-0.53, 5.3, 45.03], [-10.59, 0.77, 43.45], [-1.97, 3.77, 43.45], [-9.15, 5.3, 42.11], [-0.53, 2.27, 42.11], [-1.97, 0.76, 40.76], [-10.59, 3.78, 40.76], [-3.4, 2.27, 39.17], [-0.53, 5.3, 39.17], [-10.59, 0.76, 37.58], [-1.97, 3.78, 37.58], [-9.15, 5.3, 36.23], [-0.53, 2.27, 36.23], [-1.97, 0.76, 34.88], [-10.59, 3.78, 34.88], [-3.4, 2.27, 33.3], [-0.53, 5.3, 33.3], [-10.59, 0.76, 31.71], [-1.97, 3.78, 31.71], [-9.15, 5.3, 30.36], [-0.53, 2.27, 30.36], [-1.95, 0.76, 29.06], [-10.58, 3.77, 28.99], [-3.37, 2.34, 27.54], [-0.59, 5.26, 27.44], [-10.59, 0.65, 25.83], [-2.2, 3.98, 25.74], [-0.93, 2.05, 25.2], [-3.41, 5.3, 46.75], [-7.55, 0.9, 46.72], [-5.01, 3.65, 46.72], [-9.16, 2.27, 45.07], [-6.28, 5.3, 45.03], [-4.84, 0.77, 43.45], [-7.72, 3.77, 43.45], [-3.4, 5.3, 42.11], [-6.28, 2.27, 42.11], [-7.71, 0.76, 40.76], [-4.84, 3.78, 40.76], [-9.15, 2.27, 39.17], [-6.28, 5.3, 39.17], [-4.84, 0.76, 37.58], [-7.71, 3.78, 37.58], [-3.4, 5.3, 36.23], [-6.28, 2.27, 36.23], [-7.71, 0.76, 34.88], [-4.84, 3.78, 34.88], [-9.15, 2.27, 33.3], [-6.28, 5.3, 33.3], [-4.84, 0.76, 31.71], [-7.71, 3.78, 31.71], [-3.4, 5.3, 30.36], [-6.28, 2.27, 30.36], [-7.74, 0.77, 28.97], [-4.87, 3.8, 29.05], [-9.16, 2.3, 27.33], [-6.33, 5.22, 27.42], [-4.53, 0.53, 26.04], [-7.69, 3.78, 25.6], [-6.03, 2.11, 25.16]], "largest_force_eV_per_A": 0.039}, "notes_on_the_results": {"known_limit": "Our DFT code often warns that a k-mesh, which is shifted off Γ, lacks the crystal's symmetry. For 107 bulk crystals with that warning, the HSE06 gaps were within 0.1 eV of VASP's. Its effect on the slabs is untested. ", "warnings": ["InGaAs₂'s bare levels, and so the dipole, are those of its partly filled plane, and may be far from a real surface's. So may the line-up, where the crystals hardly bond.", "Alone, the slab of InGaAs₂ has rearranged, moving an atom of Ga by 1.2 Å. Its bare levels are that slab's, and the work is measured against it."]}, "run_times": ["structure search with the learned potential PET-MAD and D3 (136 atoms): 197 s on 16 vCPUs (AMD EPYC).", "r²SCAN+rVV10 potentials and edges of a bulk crystal in our DFT code, 2 runs (4 atoms): 6 to 9 s each on 16 vCPUs (AMD EPYC, Intel Xeon).", "HSE06 band edges of a bulk crystal in our DFT code, 2 runs (4 atoms): 7 s each on 16 vCPUs (AMD EPYC).", "r²SCAN+rVV10 relaxation of a slab in our DFT code, 5 runs (64 to 136 atoms): 84 to 547 s each on 16 vCPUs (Intel Xeon).", "r²SCAN+rVV10 single point of a slab in our DFT code, 5 runs (64 to 136 atoms): 48 to 469 s each on 16 vCPUs (AMD EPYC, Intel Xeon)."]}